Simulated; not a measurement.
{"series": "Pairs of Mg on a site of Al with a defect on a site of Al in α-Al2O3, at the charge 0", "what_changes": "the partner", "about": "These values are gathered from the members' own records, and the series may have further members that aren't given here. A pair of members is compared in the methods that have both. The methods disagree on it if two put it in opposite orders, each by more than any stated margin, and it's otherwise too close to tell if one is within that margin. Signs are counted likewise. A percentage is null where the mean size is within the margin. Agreement between methods doesn't show that they're right.", "quantities": [{"quantity": "the relaxation volume, in Å³", "methods_and_checks": ["Plane-wave PAW DFT, from supercells' stresses, with each method on its own lattice. Against measurements, and as a share of their mean size, HSE06 missed the volumes of 12 dopants in Si, Ge, GaAs and diamond by 20% on average, the pressure shifts of 16 levels in Si, Ge, GaAs and InP by 19%, and the traceless dipoles of 6 defects in Si and diamond by 26%, with every clear sign right. Most of those levels' shifts are largely the band's own. No other host was checked, and so no oxide or nitride."], "members": [{"member": "C on a site of Al", "HSE06": 5.5, "DD-r²SCAN": 5.0, "r²SCAN": 5.3}, {"member": "Ca on a site of Al", "HSE06": 18.2, "DD-r²SCAN": 17.6, "r²SCAN": 18.0}, {"member": "Ge on a site of Al", "HSE06": 5.3, "DD-r²SCAN": 4.9, "r²SCAN": 5.3, "HSEsol": 5.0}, {"member": "Hf on a site of Al", "HSE06": 14.2, "DD-r²SCAN": 14.0, "r²SCAN": 14.0, "HSEsol": 13.7}, {"member": "La on a site of Al", "HSE06": 21.3, "DD-r²SCAN": 21.3, "r²SCAN": 21.3}, {"member": "Mg on a site of Al", "HSE06": 10.3, "DD-r²SCAN": 10.1, "r²SCAN": 9.5, "HSEsol": 9.8}, {"member": "Si on a site of Al", "HSE06": 0.9, "DD-r²SCAN": 0.8, "r²SCAN": 0.9, "HSEsol": 0.8}, {"member": "Y on a site of Al", "HSE06": 17.0, "DD-r²SCAN": 17.0, "r²SCAN": 16.9, "HSEsol": 16.2}, {"member": "Zn on a site of Al", "HSE06": 9.0, "DD-r²SCAN": 10.4, "r²SCAN": 8.1}, {"member": "Zr on a site of Al", "HSE06": 14.4, "DD-r²SCAN": 14.3, "r²SCAN": 14.4, "HSEsol": 13.9}], "agreement": {"margin": 0.7, "all methods": {"on_each_member's_sign": {"agree": 10, "disagree": 0}, "on_each_pair's_order": {"agree": 41, "disagree": 0, "too_close_to_tell": 4}}, "DD-r²SCAN against HSE06": {"on_each_member's_sign": {"agree": 10, "disagree": 0}, "on_each_pair's_order": {"agree": 41, "disagree": 0, "too_close_to_tell": 4}, "mean_difference": -0.07, "mean_absolute_difference_as_percent_of_the_mean_size": 3.0, "mean_absolute_difference_in_changes_between_members_as_percent_of_their_mean_size": 6.8}, "r²SCAN against HSE06": {"on_each_member's_sign": {"agree": 10, "disagree": 0}, "on_each_pair's_order": {"agree": 43, "disagree": 0, "too_close_to_tell": 2}, "mean_difference": -0.24, "mean_absolute_difference_as_percent_of_the_mean_size": 2.1, "mean_absolute_difference_in_changes_between_members_as_percent_of_their_mean_size": 4.4}, "HSEsol against HSE06": {"on_each_member's_sign": {"agree": 6, "disagree": 0}, "on_each_pair's_order": {"agree": 14, "disagree": 0, "too_close_to_tell": 1}, "mean_difference": -0.45, "mean_absolute_difference_as_percent_of_the_mean_size": 4.3, "mean_absolute_difference_in_changes_between_members_as_percent_of_their_mean_size": 3.7}}}]}